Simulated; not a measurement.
{"material": "Im-3 IrAs₃(110) on Pnma LaYO₃(100)", "family": "junctions of semiconductors and insulators", "design": {"substrate": "LaYO3", "film": "IrAs3", "fit": 1}, "method": "One abrupt interface between two stoichiometric slabs in vacuum, at 0 K, with the film strained to the substrate. Indices are on the axes of each space group's standard setting. Each crystal was relaxed beforehand in r²SCAN+rVV10 in VASP. The learned potential PET-MAD ranked its faces and endings, and with D3 chose the arrangement, and but for magnetic metals and some other magnets set the film's thinning and inner displacements and each slab's far face, which DFT holds as they are. r²SCAN+rVV10 in our DFT code (PAW, 480 eV, dipole correction) relaxed up to 6 Å on each side of the interface, and the same atoms of each slab alone, for up to three pairs of endings. The values are those of the pair with the highest work of separation less the cost of its two cuts, which is the potential's less what the bare slabs gain in DFT. Band edges are those of the unstrained bulk crystals in HSE06, plus any spin–orbit shift from r²SCAN in VASP, lined up by the atoms' potentials in each slab's middle, and followed to the interface along any field there.", "check_against_measurements": {"summary": "The valence offsets were compared with published measurements on 103 pairs, whatever face was measured, and the conduction offsets on 40, many of them derived from measured gaps. They were 0.91 and 0.93 eV off (root mean square). Half of the valence offsets were within 0.38 eV, but 19 missed by over 1 eV, and the worst by 3.9 eV. Sorted afterwards, those with a face that is said to be made neutral by a partly filled plane, or with a warning of a field, did no better than predicting no change, and those with a gap of over 6 eV were about 1.2 eV off. The work and the dipole are unchecked. About a fifth of the library was added after this comparison: most of its magnets, ordered alloys and semimetals, every crystal of over 24 atoms, and those with Pr, Nd or a noble gas.", "properties": {"valence offset": {"bar": "missed, with a mean error in a change of 0.92 eV, against a bar of 0.35 and 1.76 for predicting no change", "least_change_taken_as_resolved": "0.95 eV"}, "conduction offset": {"bar": "missed, with a mean error in a change of 0.70 eV, against a bar of 0.35 and 1.42 for predicting no change", "least_change_taken_as_resolved": "0.95 eV"}}}, "warnings": ["Nothing tests how far the two crystals would react in time, or whether this interface could be grown. Other faces, endings or oxygen contents can give very different values."], "caution": "Some of these results are doubtful; see the notes after them.", "substrate": {"formula": "LaYO3", "space_group": "Pnma", "lattice_lengths_A": [6.075, 8.487, 5.868], "face": "(100)", "cells_in_the_ending": 1, "outer_planes_before_relaxing": "O₂, LaO at 0.8 Å, Y₂ at 1.2 Å, LaO at 1.5 Å", "on_the_relaxed_bare_face": "each element's outermost atom lies at a depth of 0.0 Å for O, 0.6 Å for La and 0.8 Å for Y", "hse06_gap_eV": 6.36, "r2scan_rvv10_gap_without_spin_orbit_coupling_eV": 4.99, "spin_orbit_coupling_included": true, "bare_ionisation_energy_eV": 6.53, "bare_electron_affinity_eV": 0.17}, "film": {"formula": "IrAs3", "space_group": "Im-3", "lattice_lengths_A": [8.492, 8.492, 8.492], "face": "(110)", "cells_in_the_ending": 1, "outer_planes_before_relaxing": "Ir, As₂ at 0.9 Å, As at 1.2 Å, As₂ at 2.1 Å (the cut goes through a plane of Ir₂, and leaves it partly filled, with Ir)", "on_the_relaxed_bare_face": "each element's outermost atom lies at a depth of 0.0 Å for Ir and 0.5 Å for As", "note": "The lattice lengths are the unstrained crystal's, and the bare levels the strained film's.", "hse06_gap_eV": 0.73, "r2scan_rvv10_gap_without_spin_orbit_coupling_eV": 0.4, "spin_orbit_coupling_included": true, "bare_ionisation_energy_eV": 4.05, "bare_electron_affinity_eV": 3.32}, "fit": "2 cells of IrAs₃(110) on 2 of LaYO₃(100), with [001] along [010], in 99.6 Å² and 248 atoms; the film is strained by −0.1% and −2.3% in the plane and +1.1% along its normal", "values": {"valence_offset_eV": 3.2, "conduction_offset_eV": -2.43, "work_of_separation_J_per_m2": 1.24, "shortest_distance_across_A": 1.92, "interface_dipole_eV": 0.72, "alignment": "straddling (type I), with the lower conduction edge in IrAs₃ and the higher valence edge in IrAs₃"}, "standard_errors": {}, "definitions": {"valence_offset_eV": "The film's valence edge less the substrate's.", "conduction_offset_eV": "The film's conduction edge less the substrate's.", "work_of_separation_J_per_m2": "The energy to part the interface into two relaxed slabs, with the film still strained.", "shortest_distance_across_A": "The shortest distance between an atom of the substrate and one of the film.", "interface_dipole_eV": "How far joining raises the film's levels against the substrate's, from where a common vacuum level puts them."}, "search": ["the learned potential PET-MAD, with D3's dispersion, relaxed 32 placings of 2 pairs of endings, and has a work of separation of 1.35 J/m² for this one", "LaYO₃ ends, before relaxing and in one cell of its face, in O₂, LaO at 0.8 Å, Y₂ at 1.2 Å, LaO at 1.5 Å", "IrAs₃ ends, before relaxing and in one cell of its face, in Ir, As₂ at 0.9 Å, As at 1.2 Å, As₂ at 2.1 Å (the cut goes through a plane of Ir₂, and leaves it partly filled, with Ir)"], "other_endings": ["in the same DFT with IrAs₃ ending in IrAs, As₂ at 0.9 Å, As at 1.8 Å, As₂ at 2.1 Å (the cut goes through a plane of Ir₂As₂, and leaves it partly filled, with IrAs), which ranks 0.37 J/m² behind: valence offset +3.55 eV, conduction offset −2.08 eV, dipole +1.50 eV and work of separation 1.10 J/m², with a bare ionisation energy of 4.48 eV for IrAs₃ and As–O nearest across (its joined cell's furthest atom, of As, moved 2.30 Å; less sure, for states deep in a bare slab's gap, a rearranged joined cell and a rearranged bare slab)"], "bonding": "shortest distance across 1.92 Å (Ir–O, the film's atom first); contacts within 1.17 times their covalent radii and 0.7 Å of both atoms' shortest: Ir–O 2.0 per nm² at 1.92 Å, As–Y 4.0 per nm² at 3.18–3.52 Å, As–La 1.0 per nm² at 3.36 Å", "structure": {"cell_A": [[0.0, 8.487, 0.0], [-11.735, 0.0, 0.0], [0.0, 0.0, 56.0]], "symbols": "O O O La Y Y La O O O O O O La Y Y La O O O O O O La Y Y La O O O O O O La Y Y La O O O O O O La Y Y La O O O O O O La Y Y La O O O O O O La Y Y La O O O O O O La Y Y La O O O O O O La Y Y La O O O O O O La Y Y La O O O O O O La Y Y La O O O O O O La Y Y La O O O Ir As As As As As As Ir Ir As As As As As As Ir Ir As As As As As As Ir Ir As As As As As As Ir Ir As As As As As As Ir Ir As As As As As As Ir Ir As As As As As As Ir Ir As As As As As As Ir Ir As As As As As As Ir Ir As As As As As As Ir Ir As As As As As As Ir Ir As As As As As As Ir Ir As As As As As As Ir Ir As As As As As As Ir Ir As As As As As As Ir Ir As As As As As As Ir", "substrate_atoms": 120, "positions_from_the_learned_potential_A": [[-0.75, 4.11, 6.91], [-0.75, 0.13, 6.91], [-3.59, 2.12, 7.37], [-5.92, 6.36, 7.56], [-2.77, 0.1, 7.77], [-2.77, 4.14, 7.77], [-11.67, 2.12, 7.86], [-2.29, 6.36, 7.98], [-4.6, 4.88, 8.93], [-4.6, 7.86, 8.93], [-1.86, 3.69, 9.64], [-1.86, 0.55, 9.64], [-5.1, 2.12, 10.32], [-3.07, 6.37, 10.4], [-5.84, 0.01, 10.72], [-5.84, 4.23, 10.72], [-2.85, 2.12, 11.08], [-0.72, 6.37, 11.02], [-4.06, 4.83, 11.93], [-4.06, 7.9, 11.93], [-1.13, 3.66, 12.61], [-1.13, 0.59, 12.61], [-3.7, 2.12, 13.42], [-5.77, 6.37, 13.48], [-2.93, 0.0, 13.78], [-2.93, 4.24, 13.78], [-0.09, 2.12, 14.09], [-2.17, 6.37, 14.15], [-4.74, 4.83, 14.96], [-4.74, 7.9, 14.96], [-1.81, 3.66, 15.64], [-1.81, 0.59, 15.64], [-5.1, 2.12, 16.46], [-3.03, 6.37, 16.52], [-5.87, 0.0, 16.82], [-5.87, 4.24, 16.82], [-2.84, 2.12, 17.12], [-0.76, 6.37, 17.19], [-4.06, 4.83, 18.0], [-4.06, 7.9, 18.0], [-1.13, 3.66, 18.68], [-1.13, 0.59, 18.68], [-3.66, 2.14, 19.53], [-5.81, 6.35, 19.61], [-2.92, 0.01, 19.9], [-2.93, 4.25, 19.83], [-0.13, 2.11, 20.21], [-2.2, 6.37, 20.25], [-4.79, 4.72, 21.0], [-4.83, 8.02, 20.94], [-1.73, 3.8, 21.77], [-1.67, 0.78, 21.64], [-5.22, 2.08, 22.64], [-2.88, 6.12, 22.63], [-5.75, 8.37, 22.86], [-5.87, 4.28, 22.91], [-2.97, 2.3, 23.12], [-0.66, 6.35, 23.13], [-3.81, 4.37, 23.7], [-3.62, 8.25, 23.55], [-6.62, 4.11, 6.91], [-6.62, 0.13, 6.91], [-9.45, 2.12, 7.37], [-0.05, 6.36, 7.56], [-8.63, 0.1, 7.77], [-8.63, 4.14, 7.77], [-5.81, 2.12, 7.86], [-8.16, 6.36, 7.98], [-10.47, 4.88, 8.93], [-10.47, 7.86, 8.93], [-7.73, 3.69, 9.64], [-7.73, 0.55, 9.64], [-10.96, 2.12, 10.32], [-8.94, 6.37, 10.4], [-11.71, 0.01, 10.72], [-11.7, 4.23, 10.72], [-8.71, 2.12, 11.08], [-6.59, 6.37, 11.02], [-9.93, 4.83, 11.93], [-9.93, 7.9, 11.93], [-6.99, 3.66, 12.61], [-6.99, 0.59, 12.61], [-9.56, 2.12, 13.42], [-11.64, 6.37, 13.48], [-8.8, 0.0, 13.78], [-8.8, 4.24, 13.78], [-5.96, 2.12, 14.09], [-8.04, 6.37, 14.15], [-10.61, 4.83, 14.96], [-10.61, 7.9, 14.96], [-7.68, 3.66, 15.64], [-7.68, 0.59, 15.64], [-10.97, 2.12, 16.46], [-8.89, 6.37, 16.52], [0.0, 0.0, 16.82], [0.0, 4.24, 16.82], [-8.71, 2.12, 17.12], [-6.63, 6.37, 17.19], [-9.93, 4.83, 18.0], [-9.93, 7.9, 18.0], [-6.99, 3.66, 18.68], [-6.99, 0.59, 18.68], [-9.56, 2.11, 19.51], [-11.65, 6.38, 19.57], [-8.8, 0.02, 19.81], [-8.79, 4.22, 19.89], [-5.97, 2.12, 20.21], [-8.1, 6.37, 20.16], [-10.65, 4.82, 21.01], [-10.66, 7.97, 21.01], [-7.54, 3.45, 21.62], [-7.62, 0.45, 21.74], [-11.05, 2.16, 22.58], [-8.81, 6.6, 22.51], [-11.72, 8.45, 22.94], [-11.59, 4.32, 22.9], [-8.84, 1.94, 23.1], [-6.55, 6.36, 22.84], [-9.44, 4.5, 23.57], [-9.67, 8.31, 23.68], [-8.48, 0.01, 49.09], [-10.59, 0.88, 48.59], [-10.13, 3.32, 48.49], [-2.48, 2.08, 48.26], [-7.53, 0.86, 47.19], [-7.76, 3.29, 47.23], [-4.25, 2.07, 46.5], [-11.31, 4.18, 46.39], [-11.4, 8.43, 46.43], [-0.81, 2.09, 46.35], [-9.37, 3.25, 45.36], [-9.38, 0.8, 45.43], [-2.52, 2.05, 44.59], [-0.48, 7.58, 44.26], [-0.47, 5.02, 44.25], [-2.57, 8.42, 43.35], [-8.44, 8.42, 43.35], [-10.54, 5.01, 42.45], [-10.54, 7.58, 42.45], [-8.49, 2.05, 42.13], [-1.68, 0.83, 41.25], [-1.7, 3.28, 41.24], [-10.17, 2.05, 40.35], [-11.37, 8.42, 40.31], [-11.37, 4.17, 40.31], [-6.71, 2.05, 40.27], [-3.46, 3.28, 39.37], [-3.45, 0.82, 39.38], [-8.39, 2.06, 38.49], [-0.48, 3.34, 38.17], [-0.47, 0.77, 38.17], [-8.44, 8.42, 37.27], [-2.57, 8.42, 37.28], [-10.54, 0.76, 36.38], [-10.54, 3.34, 36.38], [-2.62, 2.05, 36.06], [-7.55, 0.83, 35.17], [-7.56, 3.28, 35.17], [-4.31, 2.05, 34.28], [-11.37, 4.17, 34.24], [-11.37, 8.42, 34.24], [-0.84, 2.05, 34.2], [-9.33, 3.28, 33.3], [-9.32, 0.82, 33.31], [-2.53, 2.06, 32.42], [-0.48, 7.59, 32.1], [-0.47, 5.01, 32.1], [-2.57, 8.42, 31.2], [-8.44, 8.42, 31.2], [-10.54, 5.01, 30.3], [-10.53, 7.59, 30.28], [-8.5, 2.06, 29.95], [-1.62, 0.8, 29.13], [-1.65, 3.25, 29.18], [-10.22, 2.08, 28.18], [-11.35, 8.43, 28.11], [-11.43, 4.18, 28.17], [-6.74, 2.08, 28.07], [-3.26, 3.27, 27.29], [-3.43, 0.82, 27.36], [-8.5, 2.22, 26.34], [-0.9, 3.25, 26.05], [-0.61, 0.75, 25.91], [-2.8, 8.4, 25.32], [-2.61, 4.26, 49.09], [-4.72, 5.13, 48.59], [-4.26, 7.56, 48.49], [-8.35, 6.32, 48.26], [-1.67, 5.11, 47.19], [-1.89, 7.54, 47.23], [-10.12, 6.31, 46.5], [-5.44, 8.42, 46.39], [-5.54, 4.19, 46.43], [-6.67, 6.33, 46.35], [-3.5, 7.49, 45.36], [-3.51, 5.04, 45.43], [-8.39, 6.3, 44.59], [-6.35, 3.33, 44.26], [-6.34, 0.77, 44.25], [-8.44, 4.18, 43.35], [-2.57, 4.18, 43.35], [-4.67, 0.76, 42.45], [-4.67, 3.34, 42.45], [-2.62, 6.3, 42.13], [-7.55, 5.07, 41.25], [-7.56, 7.52, 41.24], [-4.31, 6.3, 40.35], [-5.51, 4.17, 40.31], [-5.51, 8.42, 40.31], [-0.84, 6.29, 40.27], [-9.33, 7.52, 39.37], [-9.32, 5.07, 39.38], [-2.53, 6.3, 38.49], [-6.34, 7.59, 38.17], [-6.34, 5.01, 38.17], [-2.57, 4.18, 37.27], [-8.44, 4.18, 37.28], [-4.67, 5.01, 36.38], [-4.67, 7.58, 36.38], [-8.49, 6.3, 36.06], [-1.68, 5.07, 35.17], [-1.7, 7.52, 35.17], [-10.17, 6.3, 34.28], [-5.51, 8.42, 34.24], [-5.51, 4.17, 34.24], [-6.71, 6.29, 34.2], [-3.46, 7.52, 33.3], [-3.45, 5.07, 33.31], [-8.39, 6.3, 32.42], [-6.34, 3.34, 32.1], [-6.34, 0.77, 32.1], [-8.44, 4.18, 31.2], [-2.57, 4.18, 31.2], [-4.67, 0.78, 30.3], [-4.66, 3.34, 30.29], [-2.63, 6.3, 29.97], [-7.47, 5.05, 29.16], [-7.51, 7.51, 29.19], [-4.35, 6.32, 28.22], [-5.48, 4.18, 28.13], [-5.57, 8.43, 28.17], [-0.87, 6.32, 28.08], [-9.12, 7.53, 27.3], [-9.3, 5.1, 27.43], [-2.65, 6.31, 26.39], [-6.73, 7.56, 26.07], [-6.42, 5.05, 25.97], [-8.63, 4.36, 25.34]], "relaxed_positions_A": [[-0.75, 4.11, 6.91], [-0.75, 0.13, 6.91], [-3.59, 2.12, 7.37], [-5.92, 6.36, 7.56], [-2.77, 0.1, 7.77], [-2.77, 4.14, 7.77], [-11.67, 2.12, 7.86], [-2.29, 6.36, 7.98], [-4.6, 4.88, 8.93], [-4.6, 7.86, 8.93], [-1.86, 3.69, 9.64], [-1.86, 0.55, 9.64], [-5.1, 2.12, 10.32], [-3.07, 6.37, 10.4], [-5.84, 0.01, 10.72], [-5.84, 4.23, 10.72], [-2.85, 2.12, 11.08], [-0.72, 6.37, 11.02], [-4.06, 4.83, 11.93], [-4.06, 7.9, 11.93], [-1.13, 3.66, 12.61], [-1.13, 0.59, 12.61], [-3.7, 2.12, 13.42], [-5.77, 6.37, 13.48], [-2.93, 0.0, 13.78], [-2.93, 4.24, 13.78], [-0.09, 2.12, 14.09], [-2.17, 6.37, 14.15], [-4.74, 4.83, 14.96], [-4.74, 7.9, 14.96], [-1.81, 3.66, 15.64], [-1.81, 0.59, 15.64], [-5.1, 2.12, 16.46], [-3.03, 6.37, 16.52], [-5.87, 0.0, 16.82], [-5.87, 4.24, 16.82], [-2.84, 2.12, 17.12], [-0.76, 6.37, 17.19], [-4.06, 4.83, 18.0], [-4.06, 7.9, 18.0], [-1.13, 3.66, 18.68], [-1.13, 0.59, 18.68], [-3.66, 2.13, 19.58], [-5.8, 6.36, 19.59], [-2.92, 0.01, 19.89], [-2.93, 4.25, 19.82], [-0.12, 2.11, 20.21], [-2.19, 6.37, 20.22], [-4.78, 4.72, 21.0], [-4.78, 7.97, 20.99], [-1.72, 3.81, 21.74], [-1.69, 0.73, 21.66], [-5.26, 2.08, 22.67], [-2.91, 6.15, 22.59], [-5.76, 8.37, 22.87], [-5.86, 4.29, 22.92], [-2.98, 2.3, 23.06], [-0.68, 6.36, 23.13], [-3.8, 4.38, 23.68], [-3.66, 8.24, 23.66], [-6.62, 4.11, 6.91], [-6.62, 0.13, 6.91], [-9.45, 2.12, 7.37], [-0.05, 6.36, 7.56], [-8.63, 0.1, 7.77], [-8.63, 4.14, 7.77], [-5.81, 2.12, 7.86], [-8.16, 6.36, 7.98], [-10.47, 4.88, 8.93], [-10.47, 7.86, 8.93], [-7.73, 3.69, 9.64], [-7.73, 0.55, 9.64], [-10.96, 2.12, 10.32], [-8.94, 6.37, 10.4], [-11.71, 0.01, 10.72], [-11.7, 4.23, 10.72], [-8.71, 2.12, 11.08], [-6.59, 6.37, 11.02], [-9.93, 4.83, 11.93], [-9.93, 7.9, 11.93], [-6.99, 3.66, 12.61], [-6.99, 0.59, 12.61], [-9.56, 2.12, 13.42], [-11.64, 6.37, 13.48], [-8.8, 0.0, 13.78], [-8.8, 4.24, 13.78], [-5.96, 2.12, 14.09], [-8.04, 6.37, 14.15], [-10.61, 4.83, 14.96], [-10.61, 7.9, 14.96], [-7.68, 3.66, 15.64], [-7.68, 0.59, 15.64], [-10.97, 2.12, 16.46], [-8.89, 6.37, 16.52], [0.0, 0.0, 16.82], [0.0, 4.24, 16.82], [-8.71, 2.12, 17.12], [-6.63, 6.37, 17.19], [-9.93, 4.83, 18.0], [-9.93, 7.9, 18.0], [-6.99, 3.66, 18.68], [-6.99, 0.59, 18.68], [-9.55, 2.12, 19.56], [-11.64, 6.38, 19.56], [-8.8, 0.01, 19.8], [-8.79, 4.23, 19.88], [-5.98, 2.13, 20.21], [-8.1, 6.37, 20.15], [-10.62, 4.83, 21.04], [-10.66, 7.99, 21.0], [-7.56, 3.5, 21.64], [-7.61, 0.45, 21.72], [-11.08, 2.16, 22.6], [-8.81, 6.57, 22.5], [-11.72, 8.44, 22.95], [-11.61, 4.34, 22.91], [-8.86, 1.94, 23.05], [-6.55, 6.36, 22.87], [-9.49, 4.49, 23.67], [-9.66, 8.31, 23.67], [-8.44, -0.01, 49.16], [-10.55, 0.86, 48.66], [-10.09, 3.3, 48.56], [-2.44, 2.06, 48.32], [-7.5, 0.84, 47.25], [-7.72, 3.27, 47.3], [-4.22, 2.05, 46.56], [-11.28, 4.16, 46.46], [-11.37, 8.41, 46.49], [-0.77, 2.07, 46.42], [-9.33, 3.23, 45.43], [-9.34, 0.78, 45.49], [-2.48, 2.03, 44.66], [-0.44, 7.56, 44.33], [-0.43, 4.99, 44.32], [-2.53, 8.4, 43.41], [-8.4, 8.4, 43.42], [-10.5, 4.99, 42.52], [-10.5, 7.56, 42.52], [-8.45, 2.03, 42.2], [-1.65, 0.81, 41.31], [-1.66, 3.26, 41.31], [-10.14, 2.03, 40.42], [-11.34, 8.4, 40.38], [-11.34, 4.15, 40.38], [-6.67, 2.03, 40.34], [-3.43, 3.26, 39.44], [-3.42, 0.8, 39.45], [-8.36, 2.03, 38.56], [-0.44, 3.32, 38.24], [-0.44, 0.75, 38.24], [-8.4, 8.4, 37.34], [-2.54, 8.4, 37.34], [-10.5, 0.74, 36.45], [-10.5, 3.32, 36.45], [-2.58, 2.03, 36.12], [-7.52, 0.81, 35.24], [-7.53, 3.26, 35.24], [-4.27, 2.03, 34.34], [-11.34, 4.15, 34.3], [-11.34, 8.39, 34.31], [-0.8, 2.03, 34.26], [-9.29, 3.26, 33.37], [-9.28, 0.8, 33.37], [-2.49, 2.03, 32.48], [-0.44, 7.56, 32.16], [-0.44, 4.99, 32.16], [-2.53, 8.4, 31.27], [-8.4, 8.4, 31.27], [-10.5, 5.0, 30.36], [-10.5, 7.57, 30.34], [-8.47, 2.04, 30.02], [-1.59, 0.77, 29.19], [-1.62, 3.23, 29.24], [-10.19, 2.07, 28.23], [-11.32, 8.4, 28.15], [-11.41, 4.17, 28.21], [-6.72, 2.07, 28.12], [-3.23, 3.26, 27.34], [-3.41, 0.81, 27.41], [-8.49, 2.21, 26.37], [-0.9, 3.29, 26.1], [-0.59, 0.74, 25.97], [-2.79, 8.42, 25.37], [-2.58, 4.24, 49.16], [-4.69, 5.1, 48.66], [-4.22, 7.54, 48.56], [-8.31, 6.3, 48.32], [-1.63, 5.09, 47.25], [-1.85, 7.51, 47.3], [-10.08, 6.29, 46.56], [-5.41, 8.4, 46.46], [-5.5, 4.17, 46.49], [-6.64, 6.31, 46.42], [-3.46, 7.47, 45.43], [-3.48, 5.02, 45.49], [-8.35, 6.28, 44.66], [-6.31, 3.31, 44.33], [-6.3, 0.75, 44.32], [-8.4, 4.15, 43.41], [-2.54, 4.16, 43.42], [-4.63, 0.74, 42.52], [-4.64, 3.32, 42.52], [-2.58, 6.28, 42.2], [-7.52, 5.05, 41.31], [-7.53, 7.5, 41.31], [-4.27, 6.28, 40.42], [-5.47, 4.15, 40.38], [-5.47, 8.39, 40.38], [-0.8, 6.27, 40.34], [-9.29, 7.5, 39.44], [-9.28, 5.05, 39.45], [-2.49, 6.28, 38.56], [-6.31, 7.56, 38.24], [-6.3, 4.99, 38.24], [-2.53, 4.15, 37.34], [-8.4, 4.16, 37.34], [-4.63, 4.99, 36.45], [-4.64, 7.56, 36.45], [-8.45, 6.28, 36.12], [-1.65, 5.05, 35.24], [-1.66, 7.5, 35.24], [-10.14, 6.28, 34.34], [-5.47, 8.4, 34.3], [-5.47, 4.15, 34.31], [-6.67, 6.27, 34.26], [-3.43, 7.5, 33.37], [-3.42, 5.05, 33.37], [-8.36, 6.28, 32.48], [-6.31, 3.32, 32.16], [-6.3, 0.75, 32.16], [-8.4, 4.15, 31.27], [-2.54, 4.16, 31.27], [-4.63, 0.76, 30.36], [-4.63, 3.32, 30.34], [-2.6, 6.28, 30.04], [-7.45, 5.03, 29.21], [-7.48, 7.49, 29.24], [-4.31, 6.31, 28.26], [-5.46, 4.17, 28.17], [-5.53, 8.42, 28.21], [-0.86, 6.31, 28.15], [-9.08, 7.52, 27.34], [-9.27, 5.08, 27.47], [-2.63, 6.33, 26.42], [-6.71, 7.59, 26.13], [-6.41, 5.02, 25.99], [-8.64, 4.35, 25.38]], "largest_force_eV_per_A": 0.047}, "notes_on_the_results": {"warnings": ["IrAs₃'s bare levels, and so the dipole, are those of its partly filled plane, and may be far from a real surface's. So may the line-up, where the crystals hardly bond."]}, "run_times": ["structure search with the learned potential PET-MAD and D3 (248 atoms): 397 s on 16 vCPUs (Intel Xeon).", "r²SCAN+rVV10 potentials and edges of a bulk crystal in our DFT code, 2 runs (16 to 20 atoms): 7 to 8 s each on 16 vCPUs (AMD EPYC).", "HSE06 band edges of a bulk crystal in our DFT code (20 atoms): 29 s on 60 vCPUs (AMD EPYC).", "HSE06 band edges of a bulk crystal in our DFT code (16 atoms): 31 s on 16 vCPUs (AMD EPYC).", "r²SCAN+rVV10 relaxation of a slab in our DFT code, 5 runs (120 to 248 atoms): 250 to 3,222 s each on 16 vCPUs (AMD EPYC, Intel Xeon).", "r²SCAN+rVV10 single point of a slab in our DFT code, 2 runs (248 atoms): 335 to 756 s each on 60 vCPUs (AMD EPYC, Intel Xeon).", "r²SCAN+rVV10 single point of a slab in our DFT code, 3 runs (120 to 128 atoms): 89 to 308 s each on 16 vCPUs (AMD EPYC)."]}